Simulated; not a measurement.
{"series": "Ordered monolayers: R = phenyl; Si–H* + R–CH=CH₂ → Si–CH₂CH₂R*", "what_changes": "the face", "about": "These values are gathered from the members' own records, and the series may have further members that aren't given here. A pair of members is compared in the methods that have both. The methods disagree on it if two put it in opposite orders, each by more than any stated margin, and it's otherwise too close to tell if one is within that margin. Signs are counted likewise. A percentage is null where the mean size is within the margin. Agreement between methods doesn't show that they're right.", "quantities": [{"quantity": "the energy of the equation, per molecule, in eV", "methods_and_checks": ["Plane-wave PAW DFT in VASP 6.6.1, at 0 K with no vibrations. rev-vdW-DF2 relaxed the structures, and r²SCAN+rVV10, optB88-vdW and BEEF-vdW are single points on those. Each member's value is that of its density nearest to close packing, of up to three, leaving out any so crowded that a sparser layer is over 0.1 eV lower per molecule and lower even per area, and if possible any with an unbound molecule. Its note gives that density, which also moves its values. These calculations missed our marks against measured monolayers, as their changes of work function are off by 69 to 87%, mostly too negative, and their energies are unchecked. A second, harder search of 55 random layers found a packing over 0.1 eV lower for 3 of them, by up to 0.3 eV (16%). It moved their changes of work function, which depend strongly on the packing, by about 0.14 eV (12%) on average, and by up to 1.6 eV."], "members": [{"member": "Si(100)-(2×1), with one H on each dimer atom", "note": "At 3.38 molecules per nm².", "rev-vdW-DF2": -1.6, "r²SCAN+rVV10": -1.67, "optB88-vdW": -1.7, "BEEF-vdW": -1.42}, {"member": "Si(110), with one H on each top Si atom", "note": "At 3.19 molecules per nm².", "rev-vdW-DF2": -1.56, "r²SCAN+rVV10": -1.64, "optB88-vdW": -1.68, "BEEF-vdW": -1.31}, {"member": "Si(111), with one H on each top Si atom", "note": "At 3.91 molecules per nm².", "rev-vdW-DF2": -1.68, "r²SCAN+rVV10": -1.76, "optB88-vdW": -1.81, "BEEF-vdW": -1.43}], "agreement": {"margin": 0.1, "all methods": {"on_each_member's_sign": {"agree": 3, "disagree": 0}, "on_each_pair's_order": {"agree": 1, "disagree": 0, "too_close_to_tell": 2}}, "r²SCAN+rVV10 against rev-vdW-DF2": {"on_each_member's_sign": {"agree": 3, "disagree": 0}, "on_each_pair's_order": {"agree": 1, "disagree": 0, "too_close_to_tell": 2}, "mean_difference": -0.0767, "mean_absolute_difference_as_percent_of_the_mean_size": 4.8, "mean_absolute_difference_in_changes_between_members_as_percent_of_their_mean_size": null}, "optB88-vdW against rev-vdW-DF2": {"on_each_member's_sign": {"agree": 3, "disagree": 0}, "on_each_pair's_order": {"agree": 1, "disagree": 0, "too_close_to_tell": 2}, "mean_difference": -0.117, "mean_absolute_difference_as_percent_of_the_mean_size": 7.2, "mean_absolute_difference_in_changes_between_members_as_percent_of_their_mean_size": null}, "BEEF-vdW against rev-vdW-DF2": {"on_each_member's_sign": {"agree": 3, "disagree": 0}, "on_each_pair's_order": {"agree": 1, "disagree": 0, "too_close_to_tell": 2}, "mean_difference": 0.227, "mean_absolute_difference_as_percent_of_the_mean_size": 14.0, "mean_absolute_difference_in_changes_between_members_as_percent_of_their_mean_size": null}}}, {"quantity": "the change of work function, in eV", "methods_and_checks": ["Plane-wave PAW DFT in VASP 6.6.1, at 0 K with no vibrations. rev-vdW-DF2 relaxed the structures, and r²SCAN+rVV10, optB88-vdW and BEEF-vdW are single points on those. Each member's value is that of its density nearest to close packing, of up to three, leaving out any so crowded that a sparser layer is over 0.1 eV lower per molecule and lower even per area, and if possible any with an unbound molecule. Its note gives that density, which also moves its values. These calculations missed our marks against measured monolayers, as their changes of work function are off by 69 to 87%, mostly too negative, and their energies are unchecked. A second, harder search of 55 random layers found a packing over 0.1 eV lower for 3 of them, by up to 0.3 eV (16%). It moved their changes of work function, which depend strongly on the packing, by about 0.14 eV (12%) on average, and by up to 1.6 eV."], "members": [{"member": "Si(100)-(2×1), with one H on each dimer atom", "note": "At 3.38 molecules per nm².", "rev-vdW-DF2": -0.48, "r²SCAN+rVV10": -0.47, "optB88-vdW": -0.48, "BEEF-vdW": -0.47}, {"member": "Si(110), with one H on each top Si atom", "note": "At 3.19 molecules per nm².", "rev-vdW-DF2": -0.27, "r²SCAN+rVV10": -0.27, "optB88-vdW": -0.27, "BEEF-vdW": -0.26}, {"member": "Si(111), with one H on each top Si atom", "note": "At 3.91 molecules per nm².", "rev-vdW-DF2": -0.51, "r²SCAN+rVV10": -0.5, "optB88-vdW": -0.51, "BEEF-vdW": -0.51}], "agreement": {"margin": 0.3, "all methods": {"on_each_member's_sign": {"agree": 2, "disagree": 0, "too_close_to_tell": 1}, "on_each_pair's_order": {"agree": 0, "disagree": 0, "too_close_to_tell": 3}}, "r²SCAN+rVV10 against rev-vdW-DF2": {"on_each_member's_sign": {"agree": 2, "disagree": 0, "too_close_to_tell": 1}, "on_each_pair's_order": {"agree": 0, "disagree": 0, "too_close_to_tell": 3}, "mean_difference": 0.00667, "mean_absolute_difference_as_percent_of_the_mean_size": 1.6, "mean_absolute_difference_in_changes_between_members_as_percent_of_their_mean_size": null}, "optB88-vdW against rev-vdW-DF2": {"on_each_member's_sign": {"agree": 2, "disagree": 0, "too_close_to_tell": 1}, "on_each_pair's_order": {"agree": 0, "disagree": 0, "too_close_to_tell": 3}, "mean_difference": 0.0, "mean_absolute_difference_as_percent_of_the_mean_size": 0.0, "mean_absolute_difference_in_changes_between_members_as_percent_of_their_mean_size": null}, "BEEF-vdW against rev-vdW-DF2": {"on_each_member's_sign": {"agree": 2, "disagree": 0, "too_close_to_tell": 1}, "on_each_pair's_order": {"agree": 0, "disagree": 0, "too_close_to_tell": 3}, "mean_difference": 0.00667, "mean_absolute_difference_as_percent_of_the_mean_size": 1.6, "mean_absolute_difference_in_changes_between_members_as_percent_of_their_mean_size": null}}}]}